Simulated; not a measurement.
{"formula": "Cs7Au4At", "space_group": "Cm", "property": "relaxed structure and formation energy", "method": {"name": "r²SCAN", "program": "our DFT code", "known_error": "On alloys and other crystals with few anions or none in our tests, it missed measured formation enthalpies by 0.05 eV per atom and volumes by 1.5% on average."}, "notes": ["A learned potential took the relaxation's first steps, and DFT finished it. No distortion of lower symmetry was looked for, except any that an order of spins or orbitals brings, so the crystal may be unstable against one.", "The values with spin–orbit coupling rest on a further run, with no atom moved. All the others leave it out. In our tests on six compounds, our DFT code and VASP differed by 0.01 eV per atom on average in the coupling's effect on the formation energy.", "The hull is built from a list of measured and predicted phases of these elements, in the same method. Most of those were relaxed by a learned potential and then loosely by DFT, which in a few left the potential's cell as it was.", "The states at the Fermi level are averaged over about 0.1 eV.", "A label such as Cs1 counts that element's sites, in the structure's order.", "The formation energy is relative to bcc Cs, fcc Au and solid At₂ (a calculated form, as the solid has never been made).", "Our list of phases has no other structure of this formula, so none was compared.", "Nearly all the compounds of At from which the hull is built are copies of like elements' compounds, so a missing competing phase is likelier than usual.", "Spin–orbit coupling, left out unless a result names it, is strong in At. In our r²SCAN tests it raised four astatides' formation energies by 0.2 eV per At atom, lowered KAtF₄'s by as much, and narrowed the astatides' gaps by up to 0.9 eV.", "Astatine has no stable isotope, so this crystal is radioactive."], "values": {"formation_energy_eV_per_atom": -0.462, "energy_above_hull_meV_per_atom": 55, "band_gap_eV": 0.0, "states_at_fermi_level_per_eV_per_atom": 0.72, "unenhanced_sommerfeld_coefficient_mJ_per_K2_per_mol_of_atoms": 1.7, "density_g_per_cm3": 4.91, "volume_Å3_per_atom": 54.32, "magnetic_order": "none", "formation_energy_with_spin_orbit_eV_per_atom": -0.411, "band_gap_with_spin_orbit_eV": 0.0, "states_at_fermi_level_with_spin_orbit_per_eV_per_atom": 0.74, "dimensions_of_bonding": 3, "is_polar": true, "nearest_neighbours_Å": {"Cs–Au": 3.44, "Cs–At": 3.85}, "neighbours": {"Cs1": "4 Au (2 at 3.63 and 2 at 3.84 Å), 1 At at 3.94 Å and 1 Cs at 4.30 Å", "Cs2": "5 Au (2 at 3.62, 1 at 3.79 and 2 at 3.87 Å) and 1 Cs at 4.30 Å", "Cs3": "3 Au (2 at 3.57 and 1 at 3.86 Å) and 2 At at 3.92 Å", "Cs4": "5 Au (2 at 3.63, 2 at 3.72 and 1 at 4.37 Å) and 3 Cs (2 at 4.59 and 1 at 4.62 Å)", "Cs5": "3 Au (1 at 3.64 and 2 at 3.85 Å), 2 At at 3.90 Å and 2 Cs at 4.33 and 4.62 Å", "Cs6": "3 Au (1 at 3.44 and 2 at 3.62 Å), 1 At at 3.85 Å and 1 Cs at 4.33 Å", "Cs7": "4 Au (1 at 3.50, 1 at 3.58 and 2 at 3.62 Å) and 4 Cs (2 at 4.52 and 2 at 4.59 Å)", "Au1": "7 Cs at 3.62 to 3.85 Å", "Au2": "8 Cs (7 at 3.62 to 3.87 and 1 at 4.37 Å)", "Au3": "6 Cs at 3.57 to 3.64 Å [octahedron, angles 78 to 96°]", "Au4": "6 Cs at 3.44 to 3.63 Å [octahedron, angles 80 to 99°]", "At": "6 Cs at 3.85 to 3.94 Å [AtCs₆ octahedron, angles 75 to 102°]"}, "lowest_mixture_of_other_formulas": [{"formula": "Cs5Au4", "space_group": "Pnma", "share_of_atoms": 0.75, "formation_energy_eV_per_atom": -0.335, "structure_is_by_analogy": true}, {"formula": "CsAt", "space_group": "Pm-3m", "share_of_atoms": 0.167, "formation_energy_eV_per_atom": -1.597, "structure_is_by_analogy": true}, {"formula": "Cs", "share_of_atoms": 0.083}], "energy_above_that_mixture_meV_per_atom": 55}, "structure": {"cell": {"a": 17.482, "b": 4.98, "c": 15.588, "beta": 106.14}, "sites": [["Cs", "2a", 0, 0, 0], ["Cs", "2a", 0.0527, 0, 0.2862], ["Cs", "2a", 0.2565, 0, 0.898], ["Cs", "2a", 0.3665, 0, 0.3941], ["Cs", "2a", 0.4957, 0, 0.6959], ["Cs", "2a", 0.6718, 0, 0.5477], ["Cs", "2a", 0.7616, 0, 0.1414], ["Au", "2a", 0.016, 0, 0.515], ["Au", "2a", 0.4088, 0, 0.131], ["Au", "2a", 0.619, 0, 0.9264], ["Au", "2a", 0.7094, 0, 0.3423], ["At", "2a", 0.8486, 0, 0.7596]], "relaxed_in": "r²SCAN", "before_relaxation": {"source": "a guess, made by putting other elements into another crystal's structure, with its cell estimated from like compounds, by learned potentials and a fit to DFT's volumes", "space_group": "Cm", "cell": {"a": 17.011, "b": 4.93, "c": 15.39, "beta": 105.71}, "sites": [["Cs", "2a", 0, 0, 0], ["Cs", "2a", 0.0515, 0, 0.2809], ["Cs", "2a", 0.2601, 0, 0.9043], ["Cs", "2a", 0.3678, 0, 0.3946], ["Cs", "2a", 0.5015, 0, 0.6952], ["Cs", "2a", 0.6699, 0, 0.5351], ["Cs", "2a", 0.7628, 0, 0.1392], ["Au", "2a", 0.0161, 0, 0.5139], ["Au", "2a", 0.4084, 0, 0.13], ["Au", "2a", 0.6186, 0, 0.9259], ["Au", "2a", 0.7099, 0, 0.3361], ["At", "2a", 0.8429, 0, 0.7525]]}}, "notes_on_the_results": {"notes": ["The relaxed crystal is itself among the listed phases, one built by analogy with a form of Cs₇Au₄I.", "No lower state came from starting with parallel spins."]}, "run_times": {"relaxation_and_ground_state": ["The learned potential PET-MAD, first guess at the structure, which DFT may not use (12 atoms): 18 s on 4 vCPUs (AMD EPYC).", "Our DFT code, r²SCAN single point, 2 runs (12 atoms): 92 s (60 k-points, light settings) and 2.2 min (25 k-points, spin-polarised) on 4 vCPUs (Intel Xeon).", "Our DFT code, r²SCAN single point, 2 runs (12 atoms, 60 k-points, spin-polarised, light settings): 40 to 74 s each on 16 vCPUs.", "Our DFT code, r²SCAN relaxation, 2 runs (12 atoms): 2.5 min (160 k-points, 2 steps) and 19 min (80 k-points, 24 steps) on 16 vCPUs (Intel Xeon).", "Our DFT code, r²SCAN single point with band energies (12 atoms, 80 k-points, bands at 131 k-points): 48 s on 16 vCPUs (AMD EPYC).", "Our DFT code, r²SCAN single point with density of states (12 atoms, 36 k-points, 288-point k-mesh for the density of states): 22 s on 16 vCPUs (AMD EPYC).", "Our DFT code, r²SCAN+SOC single point with density of states (12 atoms, 36 k-points, 288-point k-mesh for the density of states): 3.7 min on 16 vCPUs (AMD EPYC).", "Together these used 7.7 vCPU-hours."]}}